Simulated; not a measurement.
{"material": "Pnma Sb₂S₃(100) on I-42d ZnGeAs₂(110)", "family": "junctions of semiconductors and insulators", "design": {"substrate": "ZnGeAs2", "film": "Sb2S3", "fit": 1}, "method": "One abrupt interface between two stoichiometric slabs in vacuum, at 0 K, with the film strained to the substrate. Indices are on the axes of each space group's standard setting. Each crystal was relaxed beforehand in r²SCAN+rVV10 in VASP. The learned potential PET-MAD ranked its faces and endings, and with D3 chose the arrangement, and but for magnetic metals and some other magnets set the film's thinning and inner displacements and each slab's far face, which DFT holds as they are. r²SCAN+rVV10 in our DFT code (PAW, 480 eV, dipole correction) relaxed up to 6 Å on each side of the interface, and the same atoms of each slab alone, for up to three pairs of endings. The values are those of the pair with the highest work of separation less the cost of its two cuts, which is the potential's less what the bare slabs gain in DFT. Band edges are those of the unstrained bulk crystals in HSE06, plus any spin–orbit shift from r²SCAN in VASP, lined up by the atoms' potentials in each slab's middle, and followed to the interface along any field there.", "check_against_measurements": {"summary": "The valence offsets were compared with published measurements on 103 pairs, whatever face was measured, and the conduction offsets on 40, many of them derived from measured gaps. They were 0.91 and 0.93 eV off (root mean square). Half of the valence offsets were within 0.38 eV, but 19 missed by over 1 eV, and the worst by 3.9 eV. Sorted afterwards, those with a face that is said to be made neutral by a partly filled plane, or with a warning of a field, did no better than predicting no change, and those with a gap of over 6 eV were about 1.2 eV off. The work and the dipole are unchecked. About a fifth of the library was added after this comparison: most of its magnets, ordered alloys and semimetals, every crystal of over 24 atoms, and those with Pr, Nd or a noble gas.", "properties": {"valence offset": {"bar": "missed, with a mean error in a change of 0.92 eV, against a bar of 0.35 and 1.76 for predicting no change", "least_change_taken_as_resolved": "0.95 eV"}, "conduction offset": {"bar": "missed, with a mean error in a change of 0.70 eV, against a bar of 0.35 and 1.42 for predicting no change", "least_change_taken_as_resolved": "0.95 eV"}}}, "known_limit": "Our DFT code often warns that a k-mesh, which is shifted off Γ, lacks the crystal's symmetry. For 107 bulk crystals with that warning, the HSE06 gaps were within 0.1 eV of VASP's. Its effect on the slabs is untested.", "warnings": ["Nothing tests how far the two crystals would react in time, or whether this interface could be grown. Other faces, endings or oxygen contents can give very different values."], "caution": "Some of these results are doubtful; see the notes after them.", "substrate": {"formula": "ZnGeAs2", "space_group": "I-42d", "lattice_lengths_A": [5.655, 5.655, 11.166], "face": "(110)", "cells_in_the_ending": 1, "outer_planes_before_relaxing": "ZnGeAs₂, ZnGeAs₂ at 2.0 Å", "on_the_relaxed_bare_face": "each element's outermost atom lies at a depth of 0.0 Å for As, 0.8 Å for Zn and 0.8 Å for Ge", "hse06_gap_eV": 1.02, "r2scan_rvv10_gap_without_spin_orbit_coupling_eV": 0.65, "spin_orbit_coupling_included": true, "bare_ionisation_energy_eV": 5.14, "bare_electron_affinity_eV": 4.12}, "film": {"formula": "Sb2S3", "space_group": "Pnma", "lattice_lengths_A": [11.443, 3.839, 11.22], "face": "(100)", "cells_in_the_ending": 1, "outer_planes_before_relaxing": "S, SbS at 0.8 Å, SbS at 1.9 Å, SbS at 2.8 Å", "on_the_relaxed_bare_face": "each element's outermost atom lies at a depth of 0.0 Å for S and 0.7 Å for Sb", "note": "The lattice lengths are the unstrained crystal's, and the bare levels the strained film's.", "hse06_gap_eV": 1.78, "r2scan_rvv10_gap_without_spin_orbit_coupling_eV": 1.47, "spin_orbit_coupling_included": true, "bare_ionisation_energy_eV": 5.82, "bare_electron_affinity_eV": 4.04}, "fit": "2 cells of Sb₂S₃(100) on 2 of ZnGeAs₂(110), with [010] along [1-10], in 89.3 Å² and 176 atoms; the film is strained by +4.2% and −0.5% in the plane and −1.4% along its normal", "values": {"valence_offset_eV": -1.1, "conduction_offset_eV": -0.33, "work_of_separation_J_per_m2": 0.5, "shortest_distance_across_A": 2.28, "interface_dipole_eV": -0.42, "alignment": "staggered (type II), with the lower conduction edge in Sb₂S₃ and the higher valence edge in ZnGeAs₂"}, "standard_errors": {}, "definitions": {"valence_offset_eV": "The film's valence edge less the substrate's.", "conduction_offset_eV": "The film's conduction edge less the substrate's.", "work_of_separation_J_per_m2": "The energy to part the interface into two relaxed slabs, with the film still strained.", "shortest_distance_across_A": "The shortest distance between an atom of the substrate and one of the film.", "interface_dipole_eV": "How far joining raises the film's levels against the substrate's, from where a common vacuum level puts them."}, "search": ["the learned potential PET-MAD, with D3's dispersion, relaxed 32 placings, and has a work of separation of 0.50 J/m² for this one", "ZnGeAs₂ ends, before relaxing and in one cell of its face, in ZnGeAs₂, ZnGeAs₂ at 2.0 Å", "Sb₂S₃ ends, before relaxing and in one cell of its face, in S, SbS at 0.8 Å, SbS at 1.9 Å, SbS at 2.8 Å"], "other_endings": [], "bonding": "shortest distance across 2.28 Å (S–As, the film's atom first); contacts within 1.17 times their covalent radii and 0.7 Å of both atoms' shortest: S–As 1.1 per nm² at 2.28 Å, S–Ge 1.1 per nm² at 2.30 Å, S–Zn 1.1 per nm² at 2.39 Å, Sb–As 2.2 per nm² at 2.66–2.80 Å", "structure": {"cell_A": [[4.657, 6.502, 0.0], [-9.078, 6.502, 0.0], [0.0, 0.0, 60.48]], "symbols": "As Zn Ge As As Zn Ge As As Zn Ge As As Zn Ge As As Zn Ge As As Zn Ge As As Zn Ge As As Zn Ge As As Zn Ge As As Zn Ge As As Zn Ge As As Zn Ge As As Zn Ge As As Zn Ge As As Zn Ge As As Zn Ge As As Zn Ge As As Zn Ge As As Zn Ge As As Zn Ge As As Zn Ge As As Zn Ge As As Zn Ge As As Zn Ge As S Sb S S Sb Sb S S Sb S S Sb S S Sb Sb S S Sb S S Sb S S Sb Sb S S Sb S S Sb S S Sb Sb S S Sb S S Sb S S Sb Sb S S Sb S S Sb S S Sb Sb S S Sb S S Sb S S Sb Sb S S Sb S S Sb S S Sb Sb S S Sb S", "substrate_atoms": 96, "positions_from_the_learned_potential_A": [[1.35, 3.98, 7.36], [-0.75, 3.07, 8.13], [-5.36, 6.15, 8.15], [-3.23, 7.16, 7.59], [-6.75, 7.35, 9.7], [2.26, 3.31, 9.58], [-9.04, 6.49, 9.69], [-4.47, 10.55, 9.73], [-3.32, 7.3, 11.71], [-5.63, 6.5, 11.73], [-1.12, 3.24, 11.72], [1.19, 4.05, 11.69], [-4.45, 10.56, 13.71], [-9.08, 6.5, 13.71], [-6.75, 9.75, 13.71], [-6.78, 7.32, 13.71], [1.2, 4.07, 15.71], [-1.11, 3.25, 15.71], [-5.64, 6.5, 15.71], [-3.35, 7.31, 15.71], [-6.78, 7.31, 17.71], [2.33, 3.25, 17.71], [-9.08, 6.5, 17.71], [-4.45, 10.57, 17.71], [-3.34, 7.32, 19.71], [1.22, 6.5, 19.71], [-1.11, 3.25, 19.71], [1.19, 4.06, 19.71], [-4.45, 10.56, 21.71], [0.0, 0.0, 21.71], [2.33, 3.25, 21.71], [-6.78, 7.32, 21.71], [1.2, 4.07, 23.7], [-1.11, 3.25, 23.71], [-5.64, 6.5, 23.71], [-3.35, 7.31, 23.71], [-6.77, 7.31, 25.74], [2.32, 3.24, 25.69], [-9.07, 6.5, 25.7], [-4.47, 10.58, 25.66], [-3.35, 7.34, 27.66], [1.22, 6.55, 27.73], [-1.12, 3.24, 27.77], [1.17, 4.12, 27.65], [-4.24, 10.34, 29.79], [-4.33, 12.77, 29.64], [-6.58, 9.73, 29.47], [-6.77, 7.32, 29.71], [-5.52, 3.98, 7.36], [-2.96, 9.57, 8.13], [1.51, 6.15, 8.15], [3.64, 7.16, 7.59], [0.11, 7.35, 9.7], [-4.6, 3.31, 9.58], [-2.17, 6.49, 9.69], [-2.26, 4.05, 9.73], [3.54, 7.3, 11.71], [1.24, 6.5, 11.73], [-3.33, 9.74, 11.72], [-1.02, 10.55, 11.69], [-2.24, 4.06, 13.71], [-2.21, 6.5, 13.71], [-4.54, 3.25, 13.71], [0.09, 7.32, 13.71], [-5.67, 4.07, 15.71], [-3.32, 9.75, 15.71], [1.22, 6.5, 15.71], [3.52, 7.31, 15.71], [0.09, 7.31, 17.71], [-4.54, 3.25, 17.71], [-2.21, 6.5, 17.71], [-2.24, 4.07, 17.71], [-1.13, 0.81, 19.71], [-5.64, 6.5, 19.71], [-3.32, 9.75, 19.71], [-1.02, 10.56, 19.71], [-2.24, 4.06, 21.71], [-2.21, 6.5, 21.71], [-4.54, 3.25, 21.71], [0.09, 7.32, 21.71], [-5.67, 4.07, 23.7], [-3.32, 9.75, 23.71], [1.22, 6.5, 23.71], [3.52, 7.31, 23.71], [0.09, 7.32, 25.7], [-4.54, 3.27, 25.72], [-2.21, 6.48, 25.7], [-2.22, 4.04, 25.72], [3.56, 7.29, 27.74], [-5.6, 6.41, 27.73], [-3.3, 9.8, 27.63], [-0.98, 10.51, 27.73], [-2.37, 4.07, 29.72], [-1.9, 6.4, 29.35], [-4.82, 3.46, 30.04], [0.16, 7.5, 29.72], [-2.01, 8.63, 53.12], [-2.16, 11.18, 52.48], [1.44, 8.62, 52.35], [-4.84, 10.66, 51.39], [-0.59, 7.61, 51.19], [3.65, 7.04, 50.56], [-1.46, 10.69, 50.2], [1.44, 6.17, 49.54], [-4.02, 10.06, 49.16], [-4.26, 12.7, 48.52], [-0.83, 7.81, 47.5], [1.73, 8.45, 46.87], [-1.9, 11.01, 46.56], [1.97, 5.79, 45.78], [-2.1, 8.69, 45.49], [-4.08, 12.62, 44.9], [0.93, 9.01, 44.62], [-4.26, 10.29, 43.84], [1.16, 6.34, 43.53], [3.73, 7.01, 42.9], [-1.96, 8.61, 41.86], [-2.21, 11.2, 41.23], [1.44, 8.68, 40.94], [-4.77, 10.64, 40.14], [-0.69, 7.74, 39.86], [3.61, 7.06, 39.26], [-1.39, 10.67, 38.97], [1.47, 6.14, 38.19], [-3.96, 10.09, 37.89], [-4.2, 12.68, 37.25], [-1.11, 7.78, 36.11], [2.03, 8.3, 35.56], [-1.84, 10.99, 35.21], [2.36, 5.84, 34.76], [-2.18, 8.76, 34.09], [-4.51, 12.73, 33.87], [1.01, 8.99, 33.28], [-4.38, 10.39, 32.87], [1.09, 6.52, 32.01], [3.61, 7.05, 31.56], [-4.34, 5.37, 53.12], [-4.49, 7.93, 52.48], [-0.89, 5.37, 52.35], [-7.17, 7.41, 51.39], [-2.92, 4.36, 51.19], [1.32, 3.79, 50.56], [-3.79, 7.44, 50.2], [-0.89, 2.91, 49.54], [-6.35, 6.81, 49.16], [-6.59, 9.45, 48.52], [-3.16, 4.56, 47.5], [-0.6, 5.2, 46.87], [-4.23, 7.76, 46.56], [-0.36, 2.54, 45.78], [-4.42, 5.44, 45.49], [-6.41, 9.37, 44.9], [-1.4, 5.76, 44.62], [-6.59, 7.04, 43.84], [-1.17, 3.09, 43.53], [1.41, 3.76, 42.9], [-4.28, 5.36, 41.86], [-4.54, 7.95, 41.23], [-0.89, 5.42, 40.94], [-7.1, 7.39, 40.14], [-3.02, 4.49, 39.86], [1.28, 3.81, 39.26], [-3.72, 7.42, 38.97], [-0.86, 2.89, 38.19], [-6.28, 6.84, 37.89], [-6.53, 9.43, 37.25], [-3.17, 4.67, 36.17], [-0.84, 5.34, 35.57], [-4.46, 7.7, 34.94], [-0.39, 2.43, 34.72], [-4.38, 5.24, 34.07], [-6.22, 8.9, 33.38], [-1.52, 5.74, 33.18], [-5.61, 7.14, 31.65], [-1.25, 3.23, 32.19], [1.4, 3.88, 31.39]], "relaxed_positions_A": [[1.35, 3.98, 7.36], [-0.75, 3.07, 8.13], [-5.36, 6.15, 8.15], [-3.23, 7.16, 7.59], [-6.75, 7.35, 9.7], [2.26, 3.31, 9.58], [-9.04, 6.49, 9.69], [-4.47, 10.55, 9.73], [-3.32, 7.3, 11.71], [-5.63, 6.5, 11.73], [-1.12, 3.24, 11.72], [1.19, 4.05, 11.69], [-4.45, 10.56, 13.71], [-9.08, 6.5, 13.71], [-6.75, 9.75, 13.71], [-6.78, 7.32, 13.71], [1.2, 4.07, 15.71], [-1.11, 3.25, 15.71], [-5.64, 6.5, 15.71], [-3.35, 7.31, 15.71], [-6.78, 7.31, 17.71], [2.33, 3.25, 17.71], [-9.08, 6.5, 17.71], [-4.45, 10.57, 17.71], [-3.34, 7.32, 19.71], [1.22, 6.5, 19.71], [-1.11, 3.25, 19.71], [1.19, 4.06, 19.71], [-4.45, 10.56, 21.71], [0.0, 0.0, 21.71], [2.33, 3.25, 21.71], [-6.78, 7.32, 21.71], [1.2, 4.07, 23.7], [-1.11, 3.25, 23.71], [-5.64, 6.5, 23.71], [-3.35, 7.31, 23.71], [-6.77, 7.31, 25.74], [2.32, 3.24, 25.68], [-9.08, 6.5, 25.7], [-4.46, 10.57, 25.67], [-3.35, 7.34, 27.66], [1.21, 6.57, 27.74], [-1.1, 3.24, 27.79], [1.18, 4.13, 27.65], [-4.23, 10.32, 29.79], [-4.35, 12.74, 29.6], [-6.56, 9.72, 29.43], [-6.79, 7.32, 29.69], [-5.52, 3.98, 7.36], [-2.96, 9.57, 8.13], [1.51, 6.15, 8.15], [3.64, 7.16, 7.59], [0.11, 7.35, 9.7], [-4.6, 3.31, 9.58], [-2.17, 6.49, 9.69], [-2.26, 4.05, 9.73], [3.54, 7.3, 11.71], [1.24, 6.5, 11.73], [-3.33, 9.74, 11.72], [-1.02, 10.55, 11.69], [-2.24, 4.06, 13.71], [-2.21, 6.5, 13.71], [-4.54, 3.25, 13.71], [0.09, 7.32, 13.71], [-5.67, 4.07, 15.71], [-3.32, 9.75, 15.71], [1.22, 6.5, 15.71], [3.52, 7.31, 15.71], [0.09, 7.31, 17.71], [-4.54, 3.25, 17.71], [-2.21, 6.5, 17.71], [-2.24, 4.07, 17.71], [-1.13, 0.81, 19.71], [-5.64, 6.5, 19.71], [-3.32, 9.75, 19.71], [-1.02, 10.56, 19.71], [-2.24, 4.06, 21.71], [-2.21, 6.5, 21.71], [-4.54, 3.25, 21.71], [0.09, 7.32, 21.71], [-5.67, 4.07, 23.7], [-3.32, 9.75, 23.71], [1.22, 6.5, 23.71], [3.52, 7.31, 23.71], [0.08, 7.32, 25.7], [-4.53, 3.25, 25.71], [-2.21, 6.47, 25.7], [-2.22, 4.03, 25.74], [3.55, 7.29, 27.73], [-5.6, 6.41, 27.71], [-3.27, 9.8, 27.64], [-0.96, 10.5, 27.74], [-2.42, 4.08, 29.73], [-1.93, 6.42, 29.38], [-4.87, 3.47, 30.08], [0.15, 7.51, 29.75], [-1.98, 8.65, 53.17], [-2.13, 11.21, 52.52], [1.46, 8.64, 52.4], [-4.82, 10.68, 51.44], [-0.56, 7.64, 51.24], [3.67, 7.07, 50.61], [-1.44, 10.72, 50.25], [1.46, 6.19, 49.59], [-4.0, 10.09, 49.2], [-4.24, 12.73, 48.57], [-0.81, 7.83, 47.55], [1.75, 8.48, 46.92], [-1.88, 11.03, 46.6], [2.0, 5.82, 45.83], [-2.07, 8.71, 45.53], [-4.06, 12.65, 44.95], [0.96, 9.03, 44.67], [-4.24, 10.31, 43.89], [1.18, 6.36, 43.58], [3.76, 7.03, 42.94], [-1.93, 8.64, 41.91], [-2.19, 11.23, 41.28], [1.46, 8.7, 40.98], [-4.75, 10.66, 40.18], [-0.67, 7.76, 39.9], [3.64, 7.09, 39.3], [-1.37, 10.69, 39.02], [1.49, 6.17, 38.23], [-3.93, 10.11, 37.93], [-4.18, 12.71, 37.3], [-1.1, 7.79, 36.1], [2.05, 8.27, 35.54], [-1.88, 11.0, 35.29], [2.43, 5.83, 34.77], [-2.25, 8.79, 34.11], [-4.47, 12.78, 33.81], [1.03, 8.98, 33.26], [-4.35, 10.37, 32.96], [1.09, 6.53, 32.04], [3.57, 7.05, 31.54], [-4.31, 5.4, 53.17], [-4.46, 7.96, 52.52], [-0.86, 5.39, 52.4], [-7.14, 7.43, 51.44], [-2.89, 4.39, 51.24], [1.34, 3.81, 50.61], [-3.76, 7.47, 50.25], [-0.86, 2.94, 49.59], [-6.33, 6.84, 49.2], [-6.57, 9.48, 48.57], [-3.14, 4.58, 47.55], [-0.57, 5.23, 46.92], [-4.21, 7.78, 46.6], [-0.33, 2.57, 45.83], [-4.4, 5.46, 45.53], [-6.39, 9.4, 44.95], [-1.37, 5.78, 44.67], [-6.57, 7.06, 43.89], [-1.15, 3.11, 43.58], [1.43, 3.78, 42.94], [-4.26, 5.39, 41.91], [-4.51, 7.97, 41.28], [-0.87, 5.45, 40.98], [-7.08, 7.41, 40.18], [-2.99, 4.51, 39.9], [1.31, 3.84, 39.3], [-3.7, 7.44, 39.02], [-0.84, 2.92, 38.23], [-6.26, 6.86, 37.93], [-6.51, 9.46, 37.3], [-3.19, 4.67, 36.21], [-0.88, 5.35, 35.56], [-4.49, 7.72, 34.98], [-0.38, 2.42, 34.75], [-4.42, 5.28, 34.14], [-6.29, 8.95, 33.29], [-1.59, 5.74, 33.19], [-5.63, 7.15, 31.65], [-1.3, 3.26, 32.17], [1.46, 3.85, 31.37]], "largest_force_eV_per_A": 0.025}, "notes_on_the_results": {"warnings": ["The joined cell has rearranged, moving an atom of S in Sb₂S₃ by 1.3 Å, and another search could end elsewhere.", "The crystals have begun to react or mix, and the values include that. These atoms have lost at least half of their shortest bonds to their own crystal, and are bonded to the other: 1 S of Sb₂S₃ (from Sb to As)."]}, "run_times": ["structure search with the learned potential PET-MAD and D3 (176 atoms): 511 s on 16 vCPUs (AMD EPYC).", "r²SCAN+rVV10 potentials and edges of a bulk crystal in our DFT code, 2 runs (8 to 20 atoms): 6 to 7 s each on 16 vCPUs (AMD EPYC, Intel Xeon).", "HSE06 band edges of a bulk crystal in our DFT code, 2 runs (8 to 20 atoms): 18 to 28 s each on 16 vCPUs (AMD EPYC, Intel Xeon).", "r²SCAN+rVV10 relaxation of a slab in our DFT code, 3 runs (80 to 176 atoms): 65 to 562 s each on 16 vCPUs (AMD EPYC, Intel Xeon).", "r²SCAN+rVV10 single point of a slab in our DFT code, 3 runs (80 to 176 atoms): 51 to 393 s each on 16 vCPUs (AMD EPYC, Intel Xeon)."]}